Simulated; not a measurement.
{"material": "P-3m1 Ti₂O(0001) on P-3m1 CaMg₂As₂(0001)", "family": "metals on semiconductors and insulators", "design": {"substrate": "CaMg2As2", "film": "Ti2O", "fit": 1}, "method": "One abrupt interface between two stoichiometric slabs in vacuum, at 0 K, with the film strained to the substrate. Indices are on the axes of each space group's standard setting. Each crystal was relaxed beforehand in r²SCAN+rVV10 in VASP. The learned potential PET-MAD ranked its faces and endings, and with D3 chose the arrangement, and but for magnetic metals and some other magnets set the film's thinning and inner displacements and each slab's far face, which DFT holds as they are. r²SCAN+rVV10 in our DFT code (PAW, 480 eV, dipole correction) relaxed up to 6 Å on each side of the interface, and the same atoms of each slab alone, for up to three pairs of endings. The values are those of the pair with the highest work of separation less the cost of its two cuts, which is the potential's less what the bare slabs gain in DFT. Band edges are those of the unstrained bulk crystals in HSE06, plus any spin–orbit shift from r²SCAN in VASP, lined up by the atoms' potentials in each slab's middle, and followed to the interface along any field there.", "check_against_measurements": {"summary": "The barriers were compared with published measurements on 249 pairs, whatever face was measured and with a pair's two barriers related by its measured gap, and were 0.45 eV off for electrons and 0.53 for holes (root mean square), with the largest misses on wide gaps. Their differences between two substrates under one metal beat predicting none, though for electrons only narrowly without the gaps of over 5 eV, but those between two metals on one substrate didn't: they were 0.44 eV off against 0.38, though 70% of those measured at 0.2 eV or more had the right sign. The works were compared with those of 62 pairs, mostly from liquid drops on ceramics or glass and then raised by 28% (the median by which the solid metals' calculated surface energies exceed their liquids' measured surface tensions), and were 0.76 J/m² too high on average, most of all on nitrides, SiC and diamond, and their differences were worse than predicting none (1.04 against 0.54 J/m²). The dipole is unchecked. Where two metals' barriers were calculated to differ by 0.65 eV or more, the measured difference was typically a third of that, so a ranking of metals is the calculation's, and may not hold in real contacts. The 25 electron barriers that were calculated at 0.6 eV or less, with 1.5 eV or more for holes, were 0.5 eV too low on average. About a fifth of the library was added after this comparison: most of its magnets, ordered alloys and semimetals, every crystal of over 24 atoms, and those with Pr, Nd or a noble gas. Eleven electron barriers with those metals, seven of them Cr's, were then 0.77 eV off, or 0.43 without Cr on BN, which was 2.2 eV too low. Three more were stopped unfinished.", "properties": {"electron barrier": {"bar": "missed, with an error in a change of substrate of 0.63 eV, against a bar of 0.40 and 1.31 for predicting no change", "least_change_taken_as_resolved": "0.65 eV"}, "hole barrier": {"bar": "missed, with an error in a change of substrate of 0.80 eV, against a bar of 0.40 and 1.71 for predicting no change", "least_change_taken_as_resolved": "0.8 eV"}}, "failed": {"a barrier's change between two metals on one substrate": "an error of 0.44 eV, against a bar of 0.40 and 0.38 for predicting no change", "work of separation": "an error in a change of 1.04 J/m², against a bar of 0.45 and 0.54 for predicting no change"}}, "known_limit": "Against measurements of liquid metals on crystals with a gap, this method's works of separation did worse than predicting no change. They are those of ideal, clean faces, and can be many times the measured ones, above all on diamond, SiC and nitrides.", "warnings": ["Nothing tests how far the two crystals would react in time, or whether this interface could be grown. Other faces, endings or oxygen contents can give very different values."], "substrate": {"formula": "CaMg2As2", "space_group": "P-3m1", "lattice_lengths_A": [4.335, 4.335, 7.099], "face": "(0001)", "cells_in_the_ending": 1, "outer_planes_before_relaxing": "Mg, As at 0.8 Å, Ca at 2.6 Å", "on_the_relaxed_bare_face": "each element's outermost atom lies at a depth of 0.0 Å for Mg, 0.6 Å for As and 2.5 Å for Ca", "hse06_gap_eV": 1.84, "r2scan_rvv10_gap_without_spin_orbit_coupling_eV": 1.64, "spin_orbit_coupling_included": true, "bare_ionisation_energy_eV": 3.96, "bare_electron_affinity_eV": 2.11}, "film": {"formula": "Ti2O", "space_group": "P-3m1", "lattice_lengths_A": [2.948, 2.948, 4.814], "face": "(0001)", "cells_in_the_ending": 1, "outer_planes_before_relaxing": "Ti, Ti at 2.2 Å", "on_the_relaxed_bare_face": "each element's outermost atom lies at a depth of 0.0 Å for Ti and 3.5 Å for O", "note": "The lattice lengths are the unstrained crystal's, and the bare levels the strained film's.", "bare_work_function_eV": 4.79}, "fit": "9 cells of Ti₂O(0001) on 4 of CaMg₂As₂(0001), with [1-210] along [11-20], in 65.1 Å² and 141 atoms; the film is strained by −2.0% and −2.0% in the plane and +1.5% along its normal", "values": {"electron_barrier_eV": 0.43, "hole_barrier_eV": 1.42, "work_of_separation_J_per_m2": 1.69, "shortest_distance_across_A": 2.68, "interface_dipole_eV": 2.25}, "standard_errors": {}, "definitions": {"electron_barrier_eV": "The substrate's conduction edge less the Fermi level.", "hole_barrier_eV": "The Fermi level less the substrate's valence edge.", "work_of_separation_J_per_m2": "The energy to part the interface into two relaxed slabs, with the film still strained.", "shortest_distance_across_A": "The shortest distance between an atom of the substrate and one of the film.", "interface_dipole_eV": "How far joining raises the film's levels against the substrate's, from where a common vacuum level puts them."}, "search": ["the learned potential PET-MAD, with D3's dispersion, relaxed 32 placings of 2 pairs of endings, and has a work of separation of 1.91 J/m² for this one", "CaMg₂As₂ ends, before relaxing and in one cell of its face, in Mg, As at 0.8 Å, Ca at 2.6 Å", "Ti₂O ends, before relaxing and in one cell of its face, in Ti, Ti at 2.2 Å"], "other_endings": ["in the same DFT with Ti₂O ending in O, Ti at 1.3 Å, which ranks 0.88 J/m² behind: electron barrier 1.83 eV, hole barrier 0.01 eV, dipole +1.60 eV and work of separation 0.84 J/m², with a bare work function of 5.55 eV for Ti₂O and O–Mg nearest across (its joined cell's furthest atom, of Ti, moved 1.14 Å; less sure, for charge in r²SCAN's own bands)"], "bonding": "shortest distance across 2.68 Å (Ti–Mg, the film's atom first); contacts within 1.17 times their covalent radii and 0.7 Å of both atoms' shortest: Ti–Mg 20.0 per nm² at 2.68–3.33 Å, Ti–As 13.8 per nm² at 2.77–3.19 Å", "structure": {"cell_A": [[8.671, 0.0, 0.0], [-4.335, 7.509, 0.0], [0.0, 0.0, 48.0]], "symbols": "Mg As Ca As Mg Mg As Ca As Mg Mg As Ca As Mg Mg As Ca As Mg Mg As Ca As Mg Mg As Ca As Mg Mg As Ca As Mg Mg As Ca As Mg Mg As Ca As Mg Mg As Ca As Mg Mg As Ca As Mg Mg As Ca As Mg O Ti Ti O Ti Ti O Ti Ti O Ti Ti O Ti Ti O Ti Ti O Ti Ti O Ti Ti O Ti Ti O Ti Ti O Ti Ti O Ti Ti O Ti Ti O Ti Ti O Ti Ti O Ti Ti O Ti Ti O Ti Ti O Ti Ti O Ti Ti O Ti Ti O Ti Ti O Ti Ti O Ti Ti O Ti Ti O Ti Ti O Ti Ti", "substrate_atoms": 60, "positions_from_the_learned_potential_A": [[2.16, 1.26, 6.76], [-0.0, 2.51, 7.38], [0.0, 0.0, 9.21], [2.17, 1.25, 10.96], [0.0, 2.5, 11.78], [2.17, 1.25, 13.68], [0.0, 2.5, 14.5], [0.0, 0.0, 16.28], [2.17, 1.25, 18.06], [0.0, 2.5, 18.88], [2.17, 1.25, 20.78], [-0.0, 2.51, 21.65], [0.0, 0.04, 23.18], [2.42, 1.22, 25.59], [-0.0, 2.08, 25.96], [-0.0, 5.01, 6.76], [-2.17, 6.26, 7.38], [-2.16, 3.76, 9.21], [0.0, 5.01, 10.96], [-2.17, 6.26, 11.78], [0.0, 5.01, 13.68], [-2.17, 6.26, 14.5], [-2.17, 3.75, 16.28], [0.0, 5.01, 18.06], [-2.17, 6.26, 18.88], [0.0, 5.01, 20.78], [-2.13, 6.27, 21.63], [6.54, 3.69, 23.33], [-0.0, 4.9, 26.0], [-2.51, 6.11, 25.89], [6.5, 1.26, 6.76], [4.33, 2.51, 7.38], [4.34, 0.0, 9.21], [6.5, 1.25, 10.96], [4.34, 2.5, 11.78], [6.5, 1.25, 13.68], [4.34, 2.5, 14.5], [4.34, 0.0, 16.28], [6.5, 1.25, 18.06], [4.34, 2.5, 18.88], [6.5, 1.25, 20.78], [4.33, 2.48, 21.63], [4.33, 0.04, 23.46], [6.25, 1.22, 25.6], [4.33, 3.05, 25.87], [4.33, 5.01, 6.76], [2.17, 6.26, 7.38], [2.17, 3.76, 9.21], [4.34, 5.01, 10.96], [2.17, 6.26, 11.78], [4.34, 5.01, 13.68], [2.17, 6.26, 14.5], [2.17, 3.75, 16.28], [4.34, 5.01, 18.06], [2.17, 6.26, 18.88], [4.34, 5.01, 20.78], [2.13, 6.27, 21.63], [2.12, 3.69, 23.33], [4.33, 5.09, 24.43], [2.5, 6.11, 25.88], [5.77, 1.14, 41.24], [7.22, 1.97, 40.33], [7.22, 0.3, 37.97], [5.78, 1.14, 36.68], [7.22, 1.97, 35.35], [7.22, 0.3, 33.11], [5.77, 1.13, 31.78], [7.23, 1.98, 30.54], [7.26, 0.34, 28.19], [-1.45, 3.64, 41.24], [-0.01, 4.47, 40.33], [-0.0, 2.81, 37.97], [-1.45, 3.64, 36.68], [-0.0, 4.47, 35.35], [-0.0, 2.8, 33.12], [-1.47, 3.65, 31.82], [-0.0, 4.51, 30.62], [0.0, 2.96, 28.51], [-0.01, 6.14, 41.24], [1.44, 6.98, 40.33], [1.44, 5.31, 37.97], [-0.0, 6.14, 36.68], [1.44, 6.98, 35.35], [1.45, 5.32, 33.11], [-0.0, 6.2, 31.79], [1.41, 7.03, 30.4], [1.42, 5.27, 28.33], [-0.01, 1.14, 41.24], [1.44, 1.97, 40.33], [1.44, 0.3, 37.97], [-0.0, 1.14, 36.68], [1.44, 1.97, 35.35], [1.45, 0.3, 33.11], [-0.0, 1.11, 31.8], [1.44, 1.97, 30.54], [1.4, 0.34, 28.19], [1.44, 3.64, 41.24], [2.88, 4.47, 40.33], [2.89, 2.81, 37.97], [1.44, 3.64, 36.68], [2.89, 4.47, 35.35], [2.9, 2.8, 33.12], [1.47, 3.64, 31.82], [2.88, 4.46, 30.48], [2.86, 2.65, 28.25], [2.88, 6.14, 41.24], [4.33, 6.98, 40.33], [4.33, 5.31, 37.97], [2.89, 6.14, 36.68], [4.33, 6.98, 35.35], [4.33, 5.31, 33.09], [2.87, 6.16, 31.75], [4.33, 6.95, 30.45], [4.33, 5.21, 28.18], [2.88, 1.14, 41.24], [4.33, 1.97, 40.33], [4.33, 0.3, 37.97], [2.89, 1.14, 36.68], [4.33, 1.97, 35.35], [4.34, 0.31, 33.11], [2.9, 1.13, 31.78], [4.34, 1.94, 30.44], [4.34, 0.18, 27.54], [4.33, 3.64, 41.24], [5.77, 4.47, 40.33], [5.78, 2.81, 37.97], [4.33, 3.64, 36.68], [5.78, 4.47, 35.35], [5.77, 2.8, 33.12], [4.34, 3.63, 31.77], [5.78, 4.46, 30.49], [5.81, 2.65, 28.25], [-2.9, 6.14, 41.24], [-1.45, 6.98, 40.33], [-1.45, 5.31, 37.97], [-2.89, 6.14, 36.68], [-1.45, 6.98, 35.35], [-1.45, 5.32, 33.11], [-2.88, 6.16, 31.75], [-1.41, 7.03, 30.4], [-1.43, 5.26, 28.33]], "relaxed_positions_A": [[2.16, 1.26, 6.76], [-0.0, 2.51, 7.38], [0.0, 0.0, 9.21], [2.17, 1.25, 10.96], [0.0, 2.5, 11.78], [2.17, 1.25, 13.68], [0.0, 2.5, 14.5], [0.0, 0.0, 16.28], [2.17, 1.25, 18.06], [0.0, 2.5, 18.88], [2.17, 1.25, 20.78], [-0.0, 2.51, 21.61], [0.01, 0.05, 23.23], [2.37, 1.21, 25.58], [-0.04, 2.14, 25.91], [-0.0, 5.01, 6.76], [-2.17, 6.26, 7.38], [-2.16, 3.76, 9.21], [0.0, 5.01, 10.96], [-2.17, 6.26, 11.78], [0.0, 5.01, 13.68], [-2.17, 6.26, 14.5], [-2.17, 3.75, 16.28], [0.0, 5.01, 18.06], [-2.17, 6.26, 18.88], [0.0, 5.01, 20.78], [-2.13, 6.27, 21.6], [6.54, 3.68, 23.36], [0.01, 4.94, 25.98], [-2.56, 6.09, 25.9], [6.5, 1.26, 6.76], [4.33, 2.51, 7.38], [4.34, 0.0, 9.21], [6.5, 1.25, 10.96], [4.34, 2.5, 11.78], [6.5, 1.25, 13.68], [4.34, 2.5, 14.5], [4.34, 0.0, 16.28], [6.5, 1.25, 18.06], [4.34, 2.5, 18.88], [6.5, 1.25, 20.78], [4.33, 2.47, 21.6], [4.32, 0.03, 23.52], [6.24, 1.21, 25.58], [4.31, 3.06, 25.86], [4.33, 5.01, 6.76], [2.17, 6.26, 7.38], [2.17, 3.76, 9.21], [4.34, 5.01, 10.96], [2.17, 6.26, 11.78], [4.34, 5.01, 13.68], [2.17, 6.26, 14.5], [2.17, 3.75, 16.28], [4.34, 5.01, 18.06], [2.17, 6.26, 18.88], [4.34, 5.01, 20.78], [2.13, 6.27, 21.6], [2.1, 3.69, 23.36], [4.33, 5.06, 24.35], [2.55, 6.11, 25.89], [5.8, 1.14, 41.24], [7.24, 1.98, 40.33], [7.24, 0.31, 37.97], [5.8, 1.14, 36.68], [7.24, 1.98, 35.35], [7.24, 0.31, 33.13], [5.8, 1.14, 31.79], [7.26, 1.99, 30.49], [7.28, 0.36, 28.18], [-1.43, 3.64, 41.24], [0.01, 4.48, 40.33], [0.02, 2.81, 37.97], [-1.43, 3.65, 36.68], [0.02, 4.48, 35.35], [0.01, 2.81, 33.13], [-1.44, 3.64, 31.84], [0.02, 4.5, 30.58], [0.05, 2.94, 28.46], [0.02, 6.15, 41.24], [1.46, 6.98, 40.33], [1.46, 5.31, 37.97], [0.02, 6.15, 36.68], [1.46, 6.98, 35.35], [1.46, 5.33, 33.13], [0.01, 6.2, 31.79], [1.44, 7.03, 30.38], [1.45, 5.28, 28.34], [0.02, 1.14, 41.24], [1.46, 1.98, 40.33], [1.46, 0.31, 37.97], [0.02, 1.14, 36.68], [1.46, 1.98, 35.35], [1.46, 0.3, 33.13], [0.01, 1.13, 31.82], [1.47, 1.97, 30.51], [1.37, 0.37, 28.18], [1.46, 3.64, 41.24], [2.91, 4.48, 40.33], [2.91, 2.81, 37.97], [1.46, 3.65, 36.68], [2.91, 4.48, 35.35], [2.91, 2.81, 33.13], [1.47, 3.64, 31.84], [2.9, 4.46, 30.49], [2.92, 2.72, 28.28], [2.91, 6.15, 41.24], [4.35, 6.98, 40.33], [4.35, 5.31, 37.97], [2.91, 6.15, 36.68], [4.35, 6.98, 35.35], [4.35, 5.32, 33.13], [2.9, 6.16, 31.79], [4.35, 6.98, 30.46], [4.35, 5.29, 28.27], [2.91, 1.14, 41.24], [4.35, 1.98, 40.33], [4.35, 0.31, 37.97], [2.91, 1.14, 36.68], [4.35, 1.98, 35.35], [4.35, 0.31, 33.13], [2.91, 1.13, 31.79], [4.36, 1.94, 30.43], [4.33, 0.3, 27.72], [4.35, 3.64, 41.24], [5.8, 4.48, 40.33], [5.8, 2.81, 37.97], [4.35, 3.65, 36.68], [5.8, 4.48, 35.35], [5.79, 2.81, 33.13], [4.35, 3.63, 31.81], [5.8, 4.46, 30.49], [5.78, 2.73, 28.24], [-2.88, 6.15, 41.24], [-1.43, 6.98, 40.33], [-1.43, 5.31, 37.97], [-2.87, 6.15, 36.68], [-1.43, 6.98, 35.35], [-1.44, 5.33, 33.12], [-2.87, 6.16, 31.79], [-1.41, 7.02, 30.36], [-1.42, 5.23, 28.33]], "largest_force_eV_per_A": 0.055}, "run_times": ["structure search with the learned potential PET-MAD and D3 (141 atoms): 178 s on 16 vCPUs (AMD EPYC).", "r²SCAN+rVV10 potentials and edges of a bulk crystal in our DFT code (5 atoms): 8 s on 16 vCPUs (AMD EPYC).", "HSE06 band edges of a bulk crystal in our DFT code (5 atoms): 8 s on 16 vCPUs (AMD EPYC).", "r²SCAN+rVV10 relaxation of a slab in our DFT code, 5 runs (60 to 141 atoms): 24 to 842 s each on 16 vCPUs (AMD EPYC, Intel Xeon).", "r²SCAN+rVV10 single point of a slab in our DFT code, 5 runs (60 to 141 atoms): 29 to 446 s each on 16 vCPUs (AMD EPYC, Intel Xeon)."]}